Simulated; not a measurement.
{"formula": "Nb5Al4", "space_group": "P6_3/mcm", "property": "Bader charges", "method": {"name": "r²SCAN, with Bader's analysis of the density", "program": "our DFT code", "known_error": "In our tests on over 100 crystals, our DFT code's and VASP's mean charges of an element differed by 0.01 e in the median, and by about 0.3 e at most, in perchlorates, where our DFT code's match a calculation with all the electrons."}, "notes": ["Sites are numbered by element in the order of the structure's list, and are given only where an element's atoms differ by 0.05 e or more.", "A Bader charge is not an oxidation state: in a salt it's usually smaller, and in an alloy it also counts how the atoms share the space.", "Our own script averages the atoms' charges, and gives any maximum of the density on a bond between two like atoms of a non-metal or metalloid to those atoms.", "Electrons between the atoms, as in an electride, count as an atom's unless the density has a maximum there."], "values": {"mean_charges_e": {"Nb": 0.16, "Al": -0.2}, "charges_of_unlike_sites_e": {"Nb1": 0.3, "Nb2": 0.07, "Al1": -0.05, "Al2": -0.26}, "mean_basin_volumes_Å3": {"Nb": 18.4, "Al": 15.2}}, "structure": {"cell": {"a": 8.022, "c": 5.469}, "sites": [["Nb", "4d", "1/3", "2/3", 0], ["Nb", "6g", 0.2802, 0, 0.25], ["Al", "2b", 0, 0, 0], ["Al", "6g", 0.6162, 0, 0.25]], "relaxed_in": "r²SCAN", "starting_structure": "a guess, made by putting other elements into another crystal's structure, and relaxing or resizing it with learned potentials"}, "ground_state": {"method": "r²SCAN", "program": "our DFT code", "energy_above_hull_meV_per_atom": 63, "magnetic_order": "none"}, "run_times": {"this_property": ["Our DFT code, r²SCAN single point with Bader charges (18 atoms, 324 k-points): 55 s on 4 vCPUs (Intel Xeon)."]}}